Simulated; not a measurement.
{"formula": "Ag2WTe4O12", "space_group": "C2/c", "property": "Bader charges", "method": {"name": "r²SCAN, with Bader's analysis of the density", "program": "our DFT code", "known_error": "In our tests on over 100 crystals, our DFT code's and VASP's mean charges of an element differed by 0.01 e in the median, and by about 0.3 e at most, in perchlorates, where our DFT code's match a calculation with all the electrons."}, "notes": ["Sites are numbered by element in the order of the structure's list, and are given only where an element's atoms differ by 0.05 e or more.", "A Bader charge is not an oxidation state: in a salt it's usually smaller, and in an alloy it also counts how the atoms share the space.", "Our own script averages the atoms' charges, and gives any maximum of the density on a bond between two like atoms of a non-metal or metalloid to those atoms.", "The values leave out spin–orbit coupling.", "The remaining notes are on the crystal's structure and ground state.", "r²SCAN puts Cu's and Ag's filled d levels too high, so such a compound's gap is typically 0.8 to 1.5 eV too narrow, and can close.", "With spin–orbit coupling a gap in r²SCAN is usually too narrow, so it needn't be nearer the real one than the gap without."], "caution": "The crystal's structure or ground state is in some doubt; see the notes after the results.", "values": {"mean_charges_e": {"Ag": 0.72, "W": 3.09, "Te": 2.42, "O": -1.18}, "charges_of_unlike_sites_e": {"O1": -1.24, "O2": -1.05, "O3": -1.19, "O4": -1.2, "O5": -1.23, "O6": -1.2}, "mean_basin_volumes_Å3": {"Ag": 18.2, "W": 9.1, "Te": 17.2, "O": 13.9}}, "structure": {"cell": {"a": 17.688, "b": 5.711, "c": 11.513, "beta": 104.84}, "sites": [["Ag", "8f", 0.2146, 0.2268, 0.2681], ["W", "4e", 0, 0.338, 0.25], ["Te", "8f", 0.0919, 0.2131, 0.5962], ["Te", "8f", 0.1554, 0.3257, 0.9329], ["O", "8f", 0.0114, 0.3768, 0.6354], ["O", "8f", 0.0219, 0.1417, 0.1447], ["O", "8f", 0.108, 0.4, 0.3346], ["O", "8f", 0.1557, 0.1551, 0.7513], ["O", "8f", 0.1559, 0.4882, 0.5822], ["O", "8f", 0.2457, 0.0685, 0.0727]], "relaxed_in": "r²SCAN", "starting_structure": "a guess, made by putting other elements into another crystal's structure, and relaxing or resizing it with learned potentials"}, "ground_state": {"method": "r²SCAN", "program": "our DFT code", "energy_above_hull_meV_per_atom": 0, "magnetic_order": "none"}, "notes_on_the_results": {"notes": ["The remaining notes are on the crystal's structure and ground state.", "The ground state's band edges weren't searched for again with spin–orbit coupling, so its gap with that may be too wide."]}, "run_times": {"this_property": ["Our DFT code, r²SCAN single point with Bader charges (38 atoms, 80 k-points): 49 s on 16 vCPUs (Intel Xeon)."]}}